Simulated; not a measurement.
{"formula": "La3Y2Ga3O12", "space_group": "Ia-3d", "property": "elastic stiffness", "method": {"name": "r²SCAN, from the stresses under strains of about 1% with the atoms relaxed, at 0 K", "program": "dft", "known_error": "In our tests of r²SCAN on semiconductors and insulators without moments, the bulk modulus was typically 6% from the measured one (167 crystals), and the shear modulus 4%, mostly too high (57)."}, "notes": ["The constants are the independent ones, in Voigt's notation.", "The first three moduli are a polycrystal's, as Hill's means of Reuss's and Voigt's bounds, and they give the sound speeds and the Debye temperature. The hydrostatic bulk modulus is a single crystal's, in the limit of zero pressure. The minimum conductivity is Cahill's estimate of what vibrations alone would carry in the same solid fully disordered, at high temperature, and isn't the crystal's.", "An elastically stable crystal can still have unstable vibrations.", "The remaining notes are on the crystal's structure and ground state.", "The gap in r²SCAN is typically 20 to 30% too narrow, by our tests."], "structure": {"cell": {"a": 13.125}, "sites": [["La", "24c", 0.125, 0, 0.25], ["Y", "16a", 0, 0, 0], ["Ga", "24d", 0.375, 0, 0.25], ["O", "96h", 0.0322, 0.057, 0.6583]], "relaxed_in": "r²SCAN", "starting_structure": "a guess, made by putting other elements into another crystal's structure, and relaxing or resizing it with learned potentials"}, "values": {"bulk_modulus_GPa": 141, "shear_modulus_GPa": 63.4, "young_modulus_GPa": 165, "poisson_ratio": 0.3, "elastically_stable": true, "elastic_constants_GPa": {"C11": 241, "C12": 90.8, "C44": 56.7}, "density_g_per_cm3": 5.85, "hydrostatic_bulk_modulus_GPa": 141, "bulk_modulus_bounds_GPa": [141, 141], "shear_modulus_bounds_GPa": [62.8, 64.0], "universal_anisotropy_index": 0.1, "bulk_over_shear_modulus": 2.22, "young_moduli_along_x_y_z_GPa": [191, 191, 191], "linear_compressibilities_along_x_y_z_per_TPa": [2.37, 2.37, 2.37], "longitudinal_sound_speed_km_per_s": 6.21, "transverse_sound_speed_km_per_s": 3.29, "mean_sound_speed_km_per_s": 3.68, "debye_temperature_K": 453, "minimum_lattice_thermal_conductivity_W_per_m_K": 1.2}, "ground_state": {"method": "r²SCAN", "program": "dft", "energy_above_hull_meV_per_atom": 0, "magnetic_order": "none"}, "run_times": {"this_property": ["r²SCAN relaxation in a fixed cell for the elastic constants, 2 runs (80 atoms, 3×3×3 k-mesh): 71 s (5 steps) and 2.2 min (6 steps) on 16 vCPUs (Intel Xeon)."]}}